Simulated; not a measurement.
{"series": "Adsorption of the methylaluminium chlorides on bare wurtzite ZnO(10-10)", "what_changes": "the number of Cl", "about": "These values are gathered from the members' own records, and the series may have further members that aren't given here. A pair of members is compared in the methods that have both. The methods disagree on it if two put it in opposite orders, each by more than any stated margin, and it's otherwise too close to tell if one is within that margin. Signs are counted likewise. A percentage is null where the mean size is within the margin. Agreement between methods doesn't show that they're right.", "quantities": [{"quantity": "adsorption energy, in eV", "methods_and_checks": ["Plane-wave PAW DFT, with one adsorbate in a periodic slab's cell. A learned potential proposed the poses, r²SCAN+rVV10 relaxed the best, and the other functionals took its lowest structure, which they relaxed again on metals and left as it was elsewhere, so another form may be lower in them. Each value is for the lowest structure found in which the adsorbate stays whole, counted from the clean slab and the free adsorbate, and is negative for binding. A member that reacted in every start, or in effect in its lowest structure, is missing. Reactions weren't searched for and no barrier was calculated, so a member with no remark on a lower product may be only metastable too. Members can also differ in their cell, as each one's coverage shows, and unlike surfaces in their slab's thickness and in how fully they're ended."], "members": [{"member": "AlMe3", "note": "0.7 per nm²; Al bonded to the surface's O at 1.81 Å; counted from the monomer, though its vapour can be largely dimers; the search also met a lower product of a reaction, at -2.85 eV in r²SCAN+rVV10; its class is unchecked against measurements", "r²SCAN+rVV10": -2.49, "rev-vdW-DF2": -2.15, "RPBE-D3": -2.31, "HSE06-D3": -2.57, "ωB97M-V": -2.5}, {"member": "AlMe2Cl", "note": "0.7 per nm²; Al bonded to the surface's O at 1.81 Å; counted from the monomer, though its vapour can be largely dimers; the search also met a lower product of a reaction, at -3.26 eV in r²SCAN+rVV10; its class is unchecked against measurements", "r²SCAN+rVV10": -2.87, "rev-vdW-DF2": -2.48, "RPBE-D3": -2.67, "HSE06-D3": -2.99, "ωB97M-V": -2.92}, {"member": "AlCl3", "note": "0.7 per nm²; Al bonded to the surface's O at 1.87 Å; counted from the monomer, though its vapour can be largely dimers; its class is unchecked against measurements", "r²SCAN+rVV10": -3.75, "rev-vdW-DF2": -3.31, "RPBE-D3": -3.39, "HSE06-D3": -3.89, "ωB97M-V": -3.87}], "agreement": {"margin": 0.05, "all methods": {"on_each_member's_sign": {"agree": 3, "disagree": 0}, "on_each_pair's_order": {"agree": 3, "disagree": 0}}, "rev-vdW-DF2 against r²SCAN+rVV10": {"on_each_member's_sign": {"agree": 3, "disagree": 0}, "on_each_pair's_order": {"agree": 3, "disagree": 0}, "mean_difference": 0.39, "mean_absolute_difference_as_percent_of_the_mean_size": 12.8, "mean_absolute_difference_in_changes_between_members_as_percent_of_their_mean_size": 7.9}, "RPBE-D3 against r²SCAN+rVV10": {"on_each_member's_sign": {"agree": 3, "disagree": 0}, "on_each_pair's_order": {"agree": 3, "disagree": 0}, "mean_difference": 0.247, "mean_absolute_difference_as_percent_of_the_mean_size": 8.1, "mean_absolute_difference_in_changes_between_members_as_percent_of_their_mean_size": 14.3}, "HSE06-D3 against r²SCAN+rVV10": {"on_each_member's_sign": {"agree": 3, "disagree": 0}, "on_each_pair's_order": {"agree": 3, "disagree": 0}, "mean_difference": -0.113, "mean_absolute_difference_as_percent_of_the_mean_size": 3.7, "mean_absolute_difference_in_changes_between_members_as_percent_of_their_mean_size": 4.8}, "ωB97M-V against r²SCAN+rVV10": {"on_each_member's_sign": {"agree": 3, "disagree": 0}, "on_each_pair's_order": {"agree": 3, "disagree": 0}, "mean_difference": -0.06, "mean_absolute_difference_as_percent_of_the_mean_size": 2.0, "mean_absolute_difference_in_changes_between_members_as_percent_of_their_mean_size": 8.7}}}]}